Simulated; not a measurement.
{"formula": "Fr3Cd2Cl7", "space_group": "I4/mmm", "property": "Bader charges", "method": {"name": "r²SCAN+rVV10, with Bader's analysis of the density", "program": "our DFT code", "known_error": "In our tests on over 100 crystals, our DFT code's and VASP's mean charges of an element differed by 0.01 e in the median, and by about 0.3 e at most, in perchlorates, where our DFT code's match a calculation with all the electrons."}, "notes": ["Sites are numbered by element in the order of the structure's list, and are given only where an element's atoms differ by 0.05 e or more.", "A Bader charge is not an oxidation state: in a salt it's usually smaller, and in an alloy it also counts how the atoms share the space.", "Our own script averages the atoms' charges, and gives any maximum of the density on a bond between two like atoms of a non-metal or metalloid to those atoms.", "The values leave out spin–orbit coupling.", "The remaining notes are on the crystal's structure and ground state.", "Nearly all the compounds of Fr from which the hull is built are copies of like elements' compounds, so a missing competing phase is likelier than usual.", "The gap of a halide in r²SCAN+rVV10 is typically 25 to 35% too narrow, by our tests."], "structure": {"cell": {"a": 5.259, "c": 27.57}, "sites": [["Fr", "2a", 0, 0, 0], ["Fr", "4e", 0, 0, 0.1824], ["Cd", "4e", 0, 0, 0.404], ["Cl", "2b", 0, 0, 0.5], ["Cl", "4e", 0, 0, 0.3104], ["Cl", "8g", 0, 0.5, 0.0933]], "relaxed_in": "r²SCAN+rVV10", "starting_structure": "a guess, made by putting other elements into another crystal's structure, with its cell estimated from like compounds, by learned potentials and a fit to DFT's volumes"}, "values": {"mean_charges_e": {"Fr": 0.88, "Cd": 1.23, "Cl": -0.73}, "charges_of_unlike_sites_e": {"Cl1": -0.71, "Cl2": -0.76, "Cl3": -0.72}, "mean_basin_volumes_Å3": {"Fr": 41.5, "Cd": 15.6, "Cl": 31.0}}, "ground_state": {"method": "r²SCAN+rVV10", "program": "our DFT code", "energy_above_hull_meV_per_atom": 0, "magnetic_order": "none"}, "notes_on_the_results": {"notes": ["The basins leave out 2% of the cell, where the density is under 0.001 electrons per bohr³."]}, "run_times": {"this_property": ["Our DFT code, r²SCAN+rVV10 single point with Bader charges (12 atoms, 100 k-points): 48 s on 4 vCPUs (Intel Xeon)."]}}